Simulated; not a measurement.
{"material": "Pm-3m Sc₃InN(110) on P2₁/m HfS₃(001)", "family": "metals on semiconductors and insulators", "design": {"substrate": "HfS3", "film": "Sc3InN", "fit": 1}, "method": "One abrupt interface between two stoichiometric slabs in vacuum, at 0 K, with the film strained to the substrate. Each crystal was relaxed beforehand in r²SCAN+rVV10 in VASP. The learned potential PET-MAD ranked its faces and endings, and with D3 chose the arrangement, and but for a ferromagnet set the film's thinning and inner displacements and each slab's far face, which DFT holds as they are. r²SCAN+rVV10 in our DFT code (PAW, 480 eV, dipole correction) relaxed up to 6 Å on each side of the interface, and the same atoms of each slab alone, for up to three pairs of endings. The values are those of the pair with the highest work of separation less what its two cuts cost in the potential. Band edges are those of the unstrained bulk crystals in HSE06, plus any spin–orbit shift from r²SCAN in VASP, lined up by the atoms' potentials in each slab's middle, and followed to the interface along any field there.", "check_against_measurements": {"summary": "The barriers were compared with published measurements on 249 pairs, whatever face was measured and with a pair's two barriers related by its measured gap, and were 0.45 eV off for electrons and 0.53 for holes (root mean square), with the largest misses on wide gaps. Their differences between two substrates under one metal beat predicting none, though for electrons only narrowly without the gaps of over 5 eV, but those between two metals on one substrate didn't: they were 0.44 eV off against 0.38, though 70% of those measured at 0.2 eV or more had the right sign. The works were compared with those of 62 pairs, mostly from liquid drops on ceramics or glass and then raised by 28% (the median by which the solid metals' calculated surface energies exceed their liquids' measured surface tensions), and were 0.76 J/m² too high on average, most of all on nitrides, SiC and diamond, and their differences were worse than predicting none (1.04 against 0.54 J/m²). The dipole is unchecked. Where two metals' barriers were calculated to differ by 0.65 eV or more, the measured difference was typically a third of that, so a ranking of metals is the calculation's, and may not hold in real contacts. The 25 electron barriers that were calculated at 0.6 eV or less, with 1.5 eV or more for holes, were 0.5 eV too low on average. About a fifth of the library was added after this comparison: most of its magnets, ordered alloys and semimetals, every crystal of over 24 atoms, and those with Pr, Nd or a noble gas. Eleven electron barriers with those metals, seven of them Cr's, were then 0.77 eV off, or 0.43 without Cr on BN, which was 2.2 eV too low. Three more were stopped unfinished.", "properties": {"electron barrier": {"bar": "missed, with an error in a change of substrate of 0.63 eV, against a bar of 0.40 and 1.31 for predicting no change", "least_change_taken_as_resolved": "0.65 eV"}, "hole barrier": {"bar": "missed, with an error in a change of substrate of 0.80 eV, against a bar of 0.40 and 1.71 for predicting no change", "least_change_taken_as_resolved": "0.8 eV"}}, "failed": {"a barrier's change between two metals on one substrate": "an error of 0.44 eV, against a bar of 0.40 and 0.38 for predicting no change", "work of separation": "an error in a change of 1.04 J/m², against a bar of 0.45 and 0.54 for predicting no change"}}, "known_limit": "Against measurements of liquid metals on crystals with a gap, this method's works of separation did worse than predicting no change. They are those of ideal, clean faces, and can be many times the measured ones, above all on diamond, SiC and nitrides.", "warnings": ["Nothing tests whether the two crystals would react, or whether this interface could be grown. Other faces, endings or oxygen contents can give very different values."], "caution": "Some of these results are doubtful; see the notes after them.", "substrate": {"formula": "HfS3", "space_group": "P2_1/m", "lattice_lengths_A": [5.096, 3.591, 8.996], "face": "(001)", "cells_in_the_ending": 1, "outer_planes_before_relaxing": "S₂, Hf at 1.6 Å, S at 2.5 Å", "hse06_gap_eV": 1.94, "spin_orbit_coupling_included": true, "bare_ionisation_energy_eV": 6.54, "bare_electron_affinity_eV": 4.6}, "film": {"formula": "Sc3InN", "space_group": "Pm-3m", "lattice_lengths_A": [4.453, 4.453, 4.453], "face": "(110)", "cells_in_the_ending": 1, "outer_planes_before_relaxing": "Sc, ScInN at 1.6 Å", "bare_work_function_eV": 2.89}, "fit": "2 cells of Sc₃InN(110) on 3 of HfS₃(001), with [1-10] along [1-10], in 54.9 Å² and 112 atoms; the film is strained by −0.9% and −1.2% in the plane and +0.7% along its normal", "values": {"electron_barrier_eV": 0.03, "hole_barrier_eV": 1.91, "work_of_separation_J_per_m2": 2.26, "shortest_distance_across_A": 2.53, "interface_dipole_eV": -1.74}, "standard_errors": {"electron_barrier_eV": 0.2, "hole_barrier_eV": 0.2}, "definitions": {"electron_barrier_eV": "The substrate's conduction edge less the Fermi level.", "hole_barrier_eV": "The Fermi level less the substrate's valence edge.", "work_of_separation_J_per_m2": "The energy to part the interface into two relaxed slabs, with the film still strained.", "shortest_distance_across_A": "The shortest distance between an atom of the substrate and one of the film.", "interface_dipole_eV": "How far joining raises the film's levels against the substrate's, from where a common vacuum level puts them.", "standard_errors": "Rough allowances for tied endings, a field in a slab or charge in r²SCAN's bands. They aren't statistical, and leave out the method's own error."}, "search": ["the learned potential PET-MAD, with D3's dispersion, relaxed 32 placings, and has a work of separation of 2.22 J/m² for this one", "HfS₃ ends, before relaxing and in one cell of its face, in S₂, Hf at 1.6 Å, S at 2.5 Å", "Sc₃InN ends, before relaxing and in one cell of its face, in Sc, ScInN at 1.6 Å"], "other_endings": [], "bonding": "shortest distance across 2.53 Å (Sc–S, the film's atom first); contacts within 1.17 times their covalent radii and 0.7 Å of both atoms' shortest: Sc–S 21.9 per nm² at 2.53–3.10 Å, Sc–Hf 1.8 per nm² at 3.12 Å", "structure": {"cell_A": [[3.591, 5.096, 0.0], [-7.182, 5.096, 0.0], [0.0, 0.0, 51.2]], "symbols": "S S Hf S S Hf S S S S Hf S S Hf S S S S Hf S S Hf S S S S Hf S S Hf S S S S Hf S S Hf S S S S Hf S S Hf S S S S Hf S S Hf S S S S Hf S S Hf S S S S Hf S S Hf S S Sc Sc In N Sc Sc Sc In N Sc Sc Sc In N Sc Sc Sc In N Sc Sc Sc In N Sc Sc Sc In N Sc Sc Sc In N Sc Sc Sc In N Sc", "substrate_atoms": 72, "positions_from_the_learned_potential_A": [[-6.28, 4.94, 6.9], [-2.7, 7.01, 6.91], [-0.9, 5.97, 8.45], [-4.49, 3.43, 9.36], [-2.69, 5.97, 10.3], [-2.69, 8.52, 11.2], [-0.9, 7.48, 12.75], [-4.49, 4.45, 12.76], [-2.69, 6.12, 15.8], [-2.69, 8.19, 15.82], [-0.9, 7.15, 17.36], [-4.49, 4.6, 18.26], [-2.69, 7.15, 19.22], [-6.28, 4.6, 20.12], [-4.49, 3.56, 21.66], [-0.9, 5.63, 21.68], [-2.69, 7.3, 24.72], [-2.69, 9.37, 24.74], [-4.49, 3.23, 26.28], [-0.89, 5.8, 27.25], [-2.67, 8.33, 28.11], [-2.72, 5.84, 29.05], [-4.51, 4.49, 30.62], [-0.93, 6.94, 30.66], [0.9, 4.94, 6.9], [0.89, 1.92, 6.91], [-4.49, 5.97, 8.45], [-4.49, 8.52, 9.36], [-6.29, 5.97, 10.3], [0.9, 3.42, 11.2], [-4.49, 7.48, 12.75], [2.69, 4.45, 12.76], [-6.28, 6.12, 15.8], [0.9, 3.1, 15.82], [-4.49, 7.15, 17.36], [2.69, 4.6, 18.26], [0.9, 2.05, 19.22], [0.9, 4.6, 20.12], [-4.49, 8.65, 21.66], [-4.49, 5.63, 21.68], [0.9, 2.2, 24.72], [0.9, 4.28, 24.74], [-4.49, 8.33, 26.28], [-4.48, 5.78, 27.22], [0.86, 3.23, 28.12], [-6.26, 5.75, 29.03], [2.67, 4.32, 30.53], [-4.47, 7.26, 30.45], [-2.69, 4.94, 6.9], [-2.7, 1.92, 6.91], [-0.9, 0.88, 8.45], [-0.9, 3.43, 9.36], [0.9, 5.97, 10.3], [-2.69, 3.42, 11.2], [-0.9, 2.38, 12.75], [-0.9, 4.45, 12.76], [0.9, 6.12, 15.8], [-2.69, 3.1, 15.82], [-0.9, 2.05, 17.36], [-0.9, 4.6, 18.26], [-2.69, 2.05, 19.22], [-2.69, 4.6, 20.12], [-0.9, 3.56, 21.66], [2.69, 5.63, 21.68], [-2.69, 2.2, 24.72], [-2.69, 4.28, 24.74], [-0.9, 3.23, 26.28], [-0.88, 0.67, 27.22], [-2.67, 3.24, 28.17], [0.95, 5.75, 29.04], [-0.84, 4.81, 30.62], [-0.83, 1.79, 30.73], [-4.01, 8.44, 44.3], [-3.28, 5.65, 43.15], [-1.47, 8.21, 42.92], [-4.94, 7.11, 43.01], [-5.95, 5.68, 41.6], [-4.15, 8.24, 41.34], [-1.4, 8.32, 39.86], [-3.22, 5.73, 39.87], [-3.2, 9.58, 39.86], [-4.09, 8.32, 38.3], [-5.89, 5.77, 38.3], [-3.19, 5.77, 36.76], [-1.42, 8.29, 36.71], [-5.0, 7.03, 36.75], [-5.96, 5.69, 35.2], [-4.15, 8.25, 34.96], [-1.56, 8.16, 33.14], [-3.24, 5.66, 33.83], [-3.14, 9.65, 33.56], [-5.76, 6.06, 32.24], [-0.42, 5.89, 44.3], [0.31, 3.1, 43.15], [2.12, 5.66, 42.92], [-1.35, 4.56, 43.01], [-2.36, 3.13, 41.6], [-0.56, 5.7, 41.34], [2.19, 5.77, 39.86], [0.37, 3.18, 39.87], [0.39, 7.03, 39.86], [-0.5, 5.77, 38.3], [-2.3, 3.22, 38.3], [0.39, 3.23, 36.76], [2.16, 5.74, 36.73], [-1.41, 4.48, 36.76], [-2.33, 3.14, 35.12], [-0.52, 5.73, 34.96], [2.09, 5.55, 33.06], [0.32, 3.16, 33.82], [0.46, 7.07, 33.53], [-2.39, 3.33, 32.0]], "relaxed_positions_A": [[-6.28, 4.94, 6.9], [-2.7, 7.01, 6.91], [-0.9, 5.97, 8.45], [-4.49, 3.43, 9.36], [-2.69, 5.97, 10.3], [-2.69, 8.52, 11.2], [-0.9, 7.48, 12.75], [-4.49, 4.45, 12.76], [-2.69, 6.12, 15.8], [-2.69, 8.19, 15.82], [-0.9, 7.15, 17.36], [-4.49, 4.6, 18.26], [-2.69, 7.15, 19.22], [-6.28, 4.6, 20.12], [-4.49, 3.56, 21.66], [-0.9, 5.63, 21.68], [-2.69, 7.3, 24.72], [-2.69, 9.37, 24.74], [-4.49, 3.23, 26.28], [-0.88, 5.79, 27.24], [-2.68, 8.34, 28.11], [-2.75, 5.83, 29.05], [-4.48, 4.52, 30.59], [-0.95, 6.93, 30.67], [0.9, 4.94, 6.9], [0.89, 1.92, 6.91], [-4.49, 5.97, 8.45], [-4.49, 8.52, 9.36], [-6.29, 5.97, 10.3], [0.9, 3.42, 11.2], [-4.49, 7.48, 12.75], [2.69, 4.45, 12.76], [-6.28, 6.12, 15.8], [0.9, 3.1, 15.82], [-4.49, 7.15, 17.36], [2.69, 4.6, 18.26], [0.9, 2.05, 19.22], [0.9, 4.6, 20.12], [-4.49, 8.65, 21.66], [-4.49, 5.63, 21.68], [0.9, 2.2, 24.72], [0.9, 4.28, 24.74], [-4.49, 8.33, 26.28], [-4.47, 5.78, 27.18], [0.88, 3.23, 28.13], [-6.26, 5.77, 29.03], [2.69, 4.33, 30.58], [-4.45, 7.24, 30.51], [-2.69, 4.94, 6.9], [-2.7, 1.92, 6.91], [-0.9, 0.88, 8.45], [-0.9, 3.43, 9.36], [0.9, 5.97, 10.3], [-2.69, 3.42, 11.2], [-0.9, 2.38, 12.75], [-0.9, 4.45, 12.76], [0.9, 6.12, 15.8], [-2.69, 3.1, 15.82], [-0.9, 2.05, 17.36], [-0.9, 4.6, 18.26], [-2.69, 2.05, 19.22], [-2.69, 4.6, 20.12], [-0.9, 3.56, 21.66], [2.69, 5.63, 21.68], [-2.69, 2.2, 24.72], [-2.69, 4.28, 24.74], [-0.9, 3.23, 26.28], [-0.9, 0.68, 27.2], [-2.68, 3.23, 28.16], [0.97, 5.76, 29.06], [-0.84, 4.8, 30.64], [-0.86, 1.81, 30.72], [-4.1, 8.38, 44.27], [-3.37, 5.6, 43.12], [-1.56, 8.16, 42.89], [-5.04, 7.06, 42.98], [-6.04, 5.63, 41.57], [-4.24, 8.19, 41.31], [-1.49, 8.26, 39.83], [-3.31, 5.68, 39.84], [-3.3, 9.53, 39.83], [-4.19, 8.26, 38.26], [-5.98, 5.72, 38.26], [-3.29, 5.71, 36.71], [-1.5, 8.24, 36.68], [-5.09, 6.99, 36.72], [-6.03, 5.66, 35.14], [-4.24, 8.22, 34.95], [-1.6, 8.14, 33.23], [-3.33, 5.64, 33.75], [-3.24, 9.59, 33.57], [-5.95, 5.95, 32.13], [-0.51, 5.84, 44.27], [0.22, 3.05, 43.12], [2.03, 5.61, 42.89], [-1.44, 4.51, 42.98], [-2.45, 3.08, 41.57], [-0.65, 5.64, 41.31], [2.1, 5.72, 39.83], [0.28, 3.13, 39.84], [0.3, 6.98, 39.83], [-0.6, 5.72, 38.26], [-2.39, 3.17, 38.26], [0.3, 3.18, 36.72], [2.08, 5.7, 36.69], [-1.5, 4.43, 36.72], [-2.41, 3.11, 35.1], [-0.61, 5.67, 34.96], [2.0, 5.55, 33.08], [0.24, 3.12, 33.74], [0.35, 7.04, 33.52], [-2.48, 3.32, 31.93]], "largest_force_eV_per_A": 0.017}, "notes_on_the_results": {"warnings": ["The Fermi level has reached r²SCAN's own conduction band, whose carriers hold it back, so the barriers are less sure. The edges are read just behind the relaxed atoms."]}, "run_times": ["structure search with the learned potential PET-MAD and D3 (112 atoms): 246 s on 16 vCPUs (AMD EPYC).", "r²SCAN+rVV10 potentials and edges of a bulk crystal in our DFT code (8 atoms): 7 s on 16 vCPUs (Intel Xeon).", "HSE06 band edges of a bulk crystal in our DFT code (8 atoms): 13 s on 16 vCPUs (Intel Xeon).", "r²SCAN+rVV10 relaxation of a slab in our DFT code, 3 runs (40 to 112 atoms): 53 to 939 s each on 16 vCPUs (AMD EPYC, Intel Xeon).", "r²SCAN+rVV10 single point of a slab in our DFT code, 3 runs (40 to 112 atoms): 73 to 431 s each on 16 vCPUs (Intel Xeon)."]}